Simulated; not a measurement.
{"formula": "Ca2NbO3N", "space_group": "Cmc2_1", "property": "phonon spectrum", "method": {"name": "harmonic phonons by finite displacements in r²SCAN", "program": "The DFT code for the forces and phonopy 4.13 for the interpolation, with our own scripts for the force constants and sums", "known_error": "In our tests of r²SCAN on insulators without moments, the highest optical frequency at Γ, without any longitudinal shift, was typically 1.3% from the measured one (91 crystals) and the entropy at 298 K 1.2% (62), with nine in ten within about 6 and 4%, but one soft polar mode was 30% too low."}, "notes": ["The force constants are from frozen waves at 6 distinct wavevectors, on a superlattice that is at least 11 Å across.", "The LO–TO splitting is from Born charges and ε∞ found by perturbation theory with r²SCAN.", "The optical frequencies at Γ are without the shift of the longitudinal modes.", "The sums over the modes are given whether or not the crystal survives to each temperature, and leave out anharmonicity and thermal expansion.", "An instability between the calculated wavevectors could be missed, as could a weak one to a uniform strain.", "The Debye temperature is that of a Debye spectrum with the same mean frequency, and can lie far from the usual one, which rests on the sound waves.", "The dispersion's lines are in the reciprocal axes of the conventional cell, and run from Γ up to the wave that doubles the primitive cell. A point with * is interpolated, which is least sure for the lowest branches, and can make a real mode imaginary. At ζ = 0 the longitudinal modes have their shift for that direction.", "Wavevectors q are in the reciprocal axes of the conventional cell.", "The remaining notes are on the crystal's structure and ground state.", "In a wide-gap oxide of Ti, V, Nb, Ta, Mo or W, the gap in r²SCAN is typically 0 to 15% below the measured edge of absorption, by our tests."], "values": {"has_imaginary_modes": false, "highest_frequency_cm-1": 973, "optical_frequencies_at_gamma_cm-1": [116, 145, 171, 182, 194, 203, 211, 231, 234, 235, 243, 243, 250, 266, 272, 287, 297, 302, 321, 335, 339, 355, 364, 366, 371, 381, 409, 421, 441, 447, 488, 514, 531, 537, 547, 559, 642, 745, 927], "highest_longitudinal_frequency_at_gamma_cm-1": 973, "frequencies_at_zone_boundary_cm-1": {"q = (1/2, 1/2, 0)": [69, 104, 113, 124, 133, 138, 183, 188, 201, 208, 219, 219, 237, 240, 251, 258, 263, 275, 282, 301, 308, 314, 327, 336, 353, 370, 379, 388, 399, 422, 431, 452, 452, 476, 515, 530, 539, 578, 630, 695, 753, 963], "q = (0, 0, 1/2)": [83, 83, 90, 90, 159, 159, 162, 162, 190, 190, 218, 218, 255, 255, 256, 256, 269, 269, 291, 291, 313, 313, 341, 341, 351, 351, 398, 398, 400, 400, 455, 455, 485, 485, 540, 540, 552, 552, 591, 591, 901, 901], "q = (1, 0, 0)": [86, 91, 138, 144, 152, 153, 172, 182, 187, 200, 218, 219, 234, 235, 250, 259, 265, 271, 288, 294, 309, 319, 328, 331, 340, 346, 362, 380, 385, 400, 431, 460, 466, 470, 502, 543, 584, 589, 640, 693, 746, 929], "q = (1, 0, 1/2)": [103, 103, 123, 123, 158, 158, 162, 162, 174, 174, 200, 200, 246, 246, 265, 265, 272, 272, 285, 285, 313, 313, 324, 324, 348, 348, 393, 393, 393, 393, 450, 450, 470, 470, 543, 543, 591, 591, 598, 598, 893, 893], "q = (1/2, 1/2, 1/2)": [105, 105, 136, 136, 141, 141, 162, 162, 185, 185, 210, 210, 233, 233, 250, 250, 274, 274, 302, 302, 315, 315, 337, 337, 353, 353, 378, 378, 402, 402, 448, 448, 483, 483, 526, 526, 562, 562, 605, 605, 896, 896]}, "dispersion_cm-1": {"(ζ, 0, 0)": {"ζ = 0": [0, 0, 0, 116, 145, 171, 182, 194, 203, 211, 232, 234, 235, 243, 244, 250, 266, 287, 288, 297, 302, 321, 335, 339, 355, 364, 366, 372, 381, 409, 441, 444, 473, 488, 514, 537, 547, 559, 642, 714, 745, 927], "ζ = 1/2*": [56, 57, 101, 128, 158, 161, 176, 182, 211, 212, 217, 221, 233, 241, 241, 256, 269, 270, 280, 300, 307, 317, 329, 339, 354, 354, 371, 381, 385, 388, 440, 454, 469, 480, 504, 542, 561, 578, 641, 705, 746, 928], "ζ = 1": [86, 91, 138, 144, 152, 153, 172, 182, 187, 200, 218, 219, 234, 235, 250, 259, 265, 271, 288, 294, 309, 319, 328, 331, 340, 346, 362, 380, 385, 400, 431, 460, 466, 470, 502, 543, 584, 589, 640, 693, 746, 929]}, "(0, ζ, 0)": {"ζ = 0": [0, 0, 0, 116, 145, 171, 182, 194, 211, 211, 231, 234, 241, 243, 244, 250, 266, 272, 289, 297, 302, 329, 335, 339, 364, 366, 371, 381, 407, 421, 441, 447, 463, 488, 515, 531, 537, 547, 642, 680, 745, 973], "ζ = 1/2*": [66, 99, 119, 128, 134, 137, 175, 184, 198, 207, 211, 224, 227, 252, 254, 263, 271, 279, 285, 288, 311, 318, 329, 337, 338, 372, 379, 395, 404, 432, 440, 440, 451, 464, 504, 535, 540, 590, 623, 694, 753, 964], "ζ = 1": [86, 91, 138, 144, 152, 153, 172, 182, 187, 200, 218, 219, 234, 235, 250, 259, 265, 271, 288, 294, 309, 319, 328, 331, 340, 346, 362, 380, 385, 400, 431, 460, 466, 470, 502, 543, 584, 589, 640, 693, 746, 929]}, "(0, 0, ζ)": {"ζ = 0": [0, 0, 0, 119, 145, 171, 182, 194, 203, 215, 231, 234, 235, 243, 243, 258, 268, 272, 287, 297, 321, 327, 339, 352, 355, 364, 366, 371, 409, 421, 441, 447, 484, 488, 514, 531, 547, 559, 571, 642, 865, 927], "ζ = 1/4*": [50, 53, 98, 114, 115, 160, 174, 181, 191, 203, 227, 239, 240, 246, 249, 256, 272, 282, 285, 292, 319, 321, 333, 352, 352, 358, 378, 379, 408, 416, 448, 452, 484, 485, 533, 534, 545, 565, 565, 626, 877, 920], "ζ = 1/2": [83, 83, 90, 90, 159, 159, 162, 162, 190, 190, 218, 218, 255, 255, 256, 256, 269, 269, 291, 291, 313, 313, 341, 341, 351, 351, 398, 398, 400, 400, 455, 455, 485, 485, 540, 540, 552, 552, 591, 591, 901, 901]}}, "density_of_states": {"bin_width_cm-1": 50, "percent_of_modes": [0, 4, 9, 10, 12, 12, 12, 10, 5, 7, 6, 4, 4, 1, 0, 1, 1, 1, 2, 0]}, "mean_frequency_cm-1": 348, "mean_frequency_by_element_cm-1": {"Ca": 228, "Nb": 258, "O": 400, "N": 519}, "debye_temperature_of_the_mean_frequency_K": 667, "widest_gap_cm-1": 31, "branch_groups": [{"branches": 34, "range_cm-1": [0, 488], "kinetic_energy_percent": {"O": 38, "Ca": 35, "Nb": 16, "N": 12}}, {"branches": 6, "range_cm-1": [500, 714], "kinetic_energy_percent": {"O": 81}}, {"branches": 2, "range_cm-1": [745, 973], "kinetic_energy_percent": {"N": 81, "O": 12}}], "zero_point_energy_meV_per_atom": 64.6, "vibrational_free_energy_meV_per_atom": {"50 K": 65, "100 K": 63, "200 K": 55, "298 K": 39, "600 K": -46, "1000 K": -215}, "vibrational_entropy_J_per_K_mol_atoms": {"50 K": 0.8, "100 K": 4.0, "200 K": 12.0, "298 K": 19.0, "600 K": 34.1, "1000 K": 46.3}, "isochoric_heat_capacity_J_per_K_mol_atoms": {"50 K": 2.2, "100 K": 7.5, "200 K": 15.6, "298 K": 19.5, "600 K": 23.2, "1000 K": 24.3}, "isochoric_specific_heat_at_298_K_J_per_g_K": 0.58, "mean_on_site_force_constant_N_per_m": {"Ca": 141, "Nb": 523, "O": 172, "N": 273}, "rms_displacement_along_one_axis_at_298_K_Å": {"Ca": 0.081, "Nb": 0.062, "O": 0.084, "N": 0.084}, "rms_displacement_along_one_axis_at_0_K_Å": {"Ca": 0.047, "Nb": 0.032, "O": 0.057, "N": 0.057}, "rms_displacement_by_axis_at_298_K_Å": {"Ca": {"a": 0.074, "b": 0.084, "c": 0.085}, "Nb": {"a": 0.065, "b": 0.062, "c": 0.06}, "O": {"a": 0.077, "b": 0.088, "c": 0.087}, "N": {"a": 0.1, "b": 0.076, "c": 0.073}}}, "structure": {"cell": {"a": 11.104, "b": 6.1, "c": 5.836}, "sites": [["Ca", "8b", 0.148, 0.155, 0], ["Nb", "4a", 0, 0.3088, 0.4592], ["O", "4a", 0, 0.08, 0.7026], ["O", "8b", 0.1695, 0.2167, 0.398], ["N", "4a", 0, 0.4299, 0.1207]], "relaxed_in": "r²SCAN", "starting_structure": "a guess, made by putting other elements into another crystal's structure, and relaxing or resizing it with learned potentials"}, "ground_state": {"method": "r²SCAN", "program": "dft", "energy_above_hull_meV_per_atom": 2, "magnetic_order": "none"}, "notes_on_the_results": {"notes": ["The zone's boundary is listed only where a wave doubles the cell. The softest mode there has 37% of its kinetic energy on Nb, 31% on Ca, 19% on O and 13% on N. N moves furthest."]}, "run_times": {"this_property": ["r²SCAN single point, 104 runs: from 14 s (14 atoms, 48 k-points) to 34 s (28 atoms, 24 k-points) on 4 vCPUs (AMD EPYC), summing to 46 min.", "r²SCAN DFPT permittivity and Born charges with their ground state (14 atoms, 48 k-points, further k-points of its own for the field's response): 10 s on 16 vCPUs (AMD EPYC).", "phonopy, phonon spectrum and thermal properties from given force constants (14 atoms): 5 s on 4 vCPUs (AMD EPYC).", "phonopy, phonon density of states from given force constants (14 atoms): 4 s on 4 vCPUs (AMD EPYC).", "phonopy, phonon dispersion from given force constants (14 atoms): 2 s on 4 vCPUs (AMD EPYC).", "Together these used 3.1 vCPU-hours."]}}